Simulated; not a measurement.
{"formula": "PtZn2Al6", "space_group": "Immm", "property": "Bader charges", "method": {"name": "r²SCAN, with Bader's analysis of the density", "program": "our DFT code", "known_error": "In our tests on over 100 crystals, our DFT code's and VASP's mean charges of an element differed by 0.01 e in the median, and by about 0.3 e at most, in perchlorates, where our DFT code's match a calculation with all the electrons."}, "notes": ["Sites are numbered by element in the order of the structure's list, and are given only where an element's atoms differ by 0.05 e or more.", "A Bader charge is not an oxidation state: in a salt it's usually smaller, and in an alloy it also counts how the atoms share the space.", "Our own script averages the atoms' charges, and gives any maximum of the density on a bond between two like atoms of a non-metal or metalloid to those atoms.", "Electrons between the atoms, as in an electride, count as an atom's unless the density has a maximum there.", "The values leave out spin–orbit coupling."], "structure": {"cell": {"a": 4.166, "b": 5.91, "c": 12.523}, "sites": [["Pt", "2a", 0, 0, 0], ["Zn", "4i", 0, 0, 0.3324], ["Al", "4h", 0, 0.2524, 0.5], ["Al", "8l", 0, 0.2485, 0.1646]], "relaxed_in": "r²SCAN", "starting_structure": "a guess, made by putting other elements into another crystal's structure, and relaxing or resizing it with learned potentials"}, "values": {"mean_charges_e": {"Pt": -4.42, "Zn": -2.56, "Al": 1.59}, "charges_of_unlike_sites_e": {"Al1": 1.72, "Al2": 1.53}, "mean_basin_volumes_Å3": {"Pt": 39.8, "Zn": 28.6, "Al": 9.5}}, "ground_state": {"method": "r²SCAN", "program": "our DFT code", "energy_above_hull_meV_per_atom": 0, "magnetic_order": "none"}, "run_times": {"this_property": ["Our DFT code, r²SCAN single point with Bader charges (9 atoms, 560 k-points): 29 s on 4 vCPUs (AMD EPYC)."]}}